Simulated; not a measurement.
{"series": "Ordered monolayers: R = dodecyl; bare monoclinic HfO₂(001); 3.79 molecules per nm²", "what_changes": "the head", "about": "These values are gathered from the members' own records, and the series may have further members that aren't given here. A pair of members is compared in the methods that have both. The methods disagree on it if two put it in opposite orders, each by more than any stated margin, and it's otherwise too close to tell if one is within that margin. Signs are counted likewise. A percentage is null where the mean size is within the margin. Agreement between methods doesn't show that they're right.", "quantities": [{"quantity": "the energy of the equation, per molecule, in eV", "methods_and_checks": ["Plane-wave PAW DFT in VASP 6.6.1, at 0 K with no vibrations. rev-vdW-DF2 relaxed the structures, and r²SCAN+rVV10, optB88-vdW and BEEF-vdW are single points on those. These calculations missed our marks against measured monolayers, as their changes of work function are off by 69 to 87%, mostly too negative, and their energies are unchecked. A second, harder search of 55 random layers found a packing over 0.1 eV lower for 3 of them, by up to 0.3 eV (16%). It moved their changes of work function, which depend strongly on the packing, by about 0.14 eV (12%) on average, and by up to 1.6 eV."], "members": [{"member": "R–COOH → RCOO* + H*", "note": "One of the face's O has moved by 0.8 Å under the layer, and the values include that change of the face.", "rev-vdW-DF2": -3.26, "r²SCAN+rVV10": -3.54, "optB88-vdW": -3.81, "BEEF-vdW": -2.48}, {"member": "R–NH₂ → RNH₂*", "rev-vdW-DF2": -2.43, "r²SCAN+rVV10": -2.58, "optB88-vdW": -2.95, "BEEF-vdW": -1.91}, {"member": "R–OH → RO* + H*", "rev-vdW-DF2": -2.95, "r²SCAN+rVV10": -3.19, "optB88-vdW": -3.43, "BEEF-vdW": -2.22}, {"member": "R–PO(OH)₂ → RPO₃H* + H*", "note": "One of the face's O has moved by 0.8 Å under the layer, and the values include that change of the face.", "rev-vdW-DF2": -4.27, "r²SCAN+rVV10": -4.65, "optB88-vdW": -4.84, "BEEF-vdW": -3.29}, {"member": "R–SH → RS* + H*", "rev-vdW-DF2": -2.41, "r²SCAN+rVV10": -2.66, "optB88-vdW": -2.86, "BEEF-vdW": -1.67}, {"member": "R–SO₃H → RSO₃* + H*", "rev-vdW-DF2": -3.72, "r²SCAN+rVV10": -4.05, "optB88-vdW": -4.31, "BEEF-vdW": -2.92}], "agreement": {"margin": 0.1, "all methods": {"on_each_member's_sign": {"agree": 6, "disagree": 0}, "on_each_pair's_order": {"agree": 14, "disagree": 0, "too_close_to_tell": 1}}, "r²SCAN+rVV10 against rev-vdW-DF2": {"on_each_member's_sign": {"agree": 6, "disagree": 0}, "on_each_pair's_order": {"agree": 14, "disagree": 0, "too_close_to_tell": 1}, "mean_difference": -0.272, "mean_absolute_difference_as_percent_of_the_mean_size": 8.6, "mean_absolute_difference_in_changes_between_members_as_percent_of_their_mean_size": 10.8}, "optB88-vdW against rev-vdW-DF2": {"on_each_member's_sign": {"agree": 6, "disagree": 0}, "on_each_pair's_order": {"agree": 14, "disagree": 0, "too_close_to_tell": 1}, "mean_difference": -0.527, "mean_absolute_difference_as_percent_of_the_mean_size": 16.6, "mean_absolute_difference_in_changes_between_members_as_percent_of_their_mean_size": 7.4}, "BEEF-vdW against rev-vdW-DF2": {"on_each_member's_sign": {"agree": 6, "disagree": 0}, "on_each_pair's_order": {"agree": 14, "disagree": 0, "too_close_to_tell": 1}, "mean_difference": 0.758, "mean_absolute_difference_as_percent_of_the_mean_size": 23.9, "mean_absolute_difference_in_changes_between_members_as_percent_of_their_mean_size": 18.9}}}, {"quantity": "the change of work function, in eV", "methods_and_checks": ["Plane-wave PAW DFT in VASP 6.6.1, at 0 K with no vibrations. rev-vdW-DF2 relaxed the structures, and r²SCAN+rVV10, optB88-vdW and BEEF-vdW are single points on those. These calculations missed our marks against measured monolayers, as their changes of work function are off by 69 to 87%, mostly too negative, and their energies are unchecked. A second, harder search of 55 random layers found a packing over 0.1 eV lower for 3 of them, by up to 0.3 eV (16%). It moved their changes of work function, which depend strongly on the packing, by about 0.14 eV (12%) on average, and by up to 1.6 eV."], "members": [{"member": "R–COOH → RCOO* + H*", "note": "One of the face's O has moved by 0.8 Å under the layer, and the values include that change of the face.", "rev-vdW-DF2": -2.13, "r²SCAN+rVV10": -2.18, "optB88-vdW": -2.14, "BEEF-vdW": -2.09}, {"member": "R–NH₂ → RNH₂*", "rev-vdW-DF2": -2.8, "r²SCAN+rVV10": -2.85, "optB88-vdW": -2.81, "BEEF-vdW": -2.81}, {"member": "R–OH → RO* + H*", "rev-vdW-DF2": -1.86, "r²SCAN+rVV10": -1.85, "optB88-vdW": -1.86, "BEEF-vdW": -1.82}, {"member": "R–PO(OH)₂ → RPO₃H* + H*", "note": "One of the face's O has moved by 0.8 Å under the layer, and the values include that change of the face.", "rev-vdW-DF2": -1.88, "r²SCAN+rVV10": -1.89, "optB88-vdW": -1.88, "BEEF-vdW": -1.84}, {"member": "R–SH → RS* + H*", "rev-vdW-DF2": -1.55, "r²SCAN+rVV10": -1.53, "optB88-vdW": -1.54, "BEEF-vdW": -1.48}, {"member": "R–SO₃H → RSO₃* + H*", "rev-vdW-DF2": -1.6, "r²SCAN+rVV10": -1.62, "optB88-vdW": -1.61, "BEEF-vdW": -1.55}], "agreement": {"margin": 0.3, "all methods": {"on_each_member's_sign": {"agree": 6, "disagree": 0}, "on_each_pair's_order": {"agree": 9, "disagree": 0, "too_close_to_tell": 6}}, "r²SCAN+rVV10 against rev-vdW-DF2": {"on_each_member's_sign": {"agree": 6, "disagree": 0}, "on_each_pair's_order": {"agree": 9, "disagree": 0, "too_close_to_tell": 6}, "mean_difference": -0.0167, "mean_absolute_difference_as_percent_of_the_mean_size": 1.4, "mean_absolute_difference_in_changes_between_members_as_percent_of_their_mean_size": 6.9}, "optB88-vdW against rev-vdW-DF2": {"on_each_member's_sign": {"agree": 6, "disagree": 0}, "on_each_pair's_order": {"agree": 9, "disagree": 0, "too_close_to_tell": 6}, "mean_difference": -0.00333, "mean_absolute_difference_as_percent_of_the_mean_size": 0.3, "mean_absolute_difference_in_changes_between_members_as_percent_of_their_mean_size": 1.8}, "BEEF-vdW against rev-vdW-DF2": {"on_each_member's_sign": {"agree": 6, "disagree": 0}, "on_each_pair's_order": {"agree": 9, "disagree": 0, "too_close_to_tell": 6}, "mean_difference": 0.0383, "mean_absolute_difference_as_percent_of_the_mean_size": 2.1, "mean_absolute_difference_in_changes_between_members_as_percent_of_their_mean_size": 5.5}}}]}